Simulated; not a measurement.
{"property": "how strain changes a point defect's energies", "host": "4H-SiC", "formula": "SiC", "defect": "Ga on a site of Si paired with Sc on a site of Si", "symbol": "Ga_Si–Sc_Si", "method": "Plane-wave PAW DFT, in a supercell of 400 sites with one k-point at Γ, Gaussian smearing of 0.01 eV and no symmetry, at 0 K and without vibrations, dispersion or spin–orbit coupling. Each charge starts from its own lowest site, structure and spin, which a search of many sites, rebonded shapes and random moves had found in r²SCAN and HSE06, without strain and with an older build. HSE06 relaxed the atoms to 0.005 eV/Å without strain, and to 0.01 at each strain of the series. DD-r²SCAN, r²SCAN and HSEsol each moved the atoms again, without strain. Each method has its own lattice and elastic constants, and its cutoff's middle is 390 eV in HSE06, 450 eV in DD-r²SCAN, 450 eV in r²SCAN and 570 eV in HSEsol. DD-r²SCAN is a dielectric-dependent global hybrid on r²SCAN, whose 15.1% of exact exchange is the inverse of r²SCAN's optical permittivity. G₀W₀ gives only the slope of the host's gap, on r²SCAN's orbitals and lattice and among 6×6×2 k-points. Each relaxed cell was searched for lower electronic states, with an open shell's net spin held. A strained one starts from the unstrained structure and magnetic order, so another form may come lower under strain. Dipoles come from the stress less the perfect supercell's, averaged over the defect's own symmetry. Charged formation energies have Kumagai and Oba's correction, with r²SCAN's static permittivity and its slope in the strain. Their dipoles take the band edge's own slope, in place of the program's estimated offset.", "known_error": "Against measurements, and as a share of their mean size, HSE06 missed the volumes of 12 dopants in Si, Ge, GaAs and diamond by 20% on average, the pressure shifts of 16 levels in Si, Ge, GaAs and InP by 19%, and the traceless dipoles of 6 defects in Si and diamond by 26%, with every clear sign right. Most of those levels' shifts are largely the band's own. No other host was checked, and so no oxide or nitride.", "definitions": "Strain and stress are positive in tension. The conventional cell's a lies along x and its b in the plane of x and y, and tensors are listed as xx, yy, zz, yz, xz and xy. The elastic dipole is minus the formation energy's slope in the strain, with the atoms' chemical potentials fixed. The relaxation volume is that energy's slope in the pressure, where 1 Å³ is 6.24 meV/GPa. It's the crystal's change of volume at a fixed number of sites. An atom's listed neighbours are only its nearest, and may leave out bonds that are over about a tenth longer. A charged defect's values depend on where its electrons go, and have the Fermi level tied to the valence band's top unless they name the conduction band. Where a strain splits either edge, dipoles and slopes take its mean, while the series takes the highest valence state and the lowest conduction one. Under biaxial strain the crystal is a film on the named plane with a free face, and under uniaxial stress a bar along the named direction with free sides, both by linear elasticity. Slopes are for the printed orientation under each equivalent plane or direction. The series takes at each sign the one that lowers the energy most, as if the defect could turn. Each charge is oriented and turned by itself, so the difference of two charges' printed slopes needn't be a level's. The values hold only for the printed form and its copies under the host's symmetry. Any form on an unlike site or along an unlike bond (basal instead of along c, or the reverse) wasn't strained, though it can lie close in energy and have slopes of the other sign.", "notes": ["At the charge 0: Another spin lay close in the search, so the spin is uncertain.", "At the charge -2: In the search this pair lay above its separated parts at every Fermi level, so it isn't bound, and would last only while they can't move.", "r²SCAN has no value for the charge 0, since its spin was shared out differently."], "host_crystal": {"space_group": "P6_3mc", "a_b_c_Å": {"HSE06": [3.073, 3.073, 10.056], "DD-r²SCAN": [3.069, 3.069, 10.048], "r²SCAN": [3.078, 3.078, 10.077], "HSEsol": [3.062, 3.062, 10.021]}, "volume_per_atom_Å3": {"HSE06": 10.28, "DD-r²SCAN": 10.25, "r²SCAN": 10.33, "HSEsol": 10.17}, "bulk_modulus_GPa": {"HSE06": 233, "DD-r²SCAN": 235, "r²SCAN": 227, "HSEsol": 238}, "elastic_constants_in_HSE06_GPa": {"C11": 528, "C12": 115, "C13": 58, "C33": 577, "C44": 171, "C66": 207}, "band_gap_eV": {"HSE06": 3.15, "DD-r²SCAN": 3.51, "r²SCAN": 2.61, "HSEsol": 3.09}, "gap_under_pressure_meV_per_GPa": {"HSE06": 2.4, "DD-r²SCAN": 3.0, "r²SCAN": 2.2, "HSEsol": 2.3, "G₀W₀": 4.4}, "dipole_to_add_per_unit_charge_for_the_conduction_band_in_HSE06_eV": [-2.6, -2.6, 6.7, 0.0, 0.0, 0.0]}, "states": [{"charge": 0, "net_spin_μB": 0, "structure_in_HSE06": {"point_group_within_0.1_Å": "1", "in_words": "One Ga has 4 C at 1.97 to 2.00 Å, and lies on a site of Si, which in the perfect crystal has 4 neighbours at a mean 1.89 Å. One Sc has 4 C at 2.09 to 2.18 Å, 1 Ga at 2.95 Å and 2 Si at 2.99 Å, and lies 0.24 Å from a site of Si, which in the perfect crystal has 4 neighbours at a mean 1.88 Å. The host's other largest moves are C by 0.37 Å and C by 0.34 Å. The largest moments, in μB, are 0.42 on C and -0.40 on C.", "nearest_atoms_Å": ["Ga -0.78 0.42 -1.18", "Sc 0.78 -0.42 1.18", "C -2.39 -0.55 -1.78", "C -0.75 2.30 -1.78", "C 0.89 -0.54 -1.70", "C -1.05 0.56 0.80", "C 0.79 -2.46 0.72", "C 2.63 0.57 0.67", "C 0.78 -0.47 3.36", "Si 2.40 0.42 -1.19", "Si 0.81 -2.33 -1.13"]}, "Bader_charges_and_volumes_in_HSE06": "Ga +1.31 e and 9.8 Å³; Sc +1.79 e and 9.4 Å³; the perfect host's C -2.87 e and 16.3 Å³; the perfect host's Si +2.87 e and 4.3 Å³", "elastic_dipole_eV": {"HSE06": [21.8, 22.0, 12.9, 0.6, -1.7, 0.1], "DD-r²SCAN": [22.0, 22.2, 12.8, 0.6, -1.7, 0.1], "HSEsol": [21.4, 21.5, 12.4, 0.5, -1.7, 0.1]}, "relaxation_volume_Å3": {"HSE06": 13.0, "DD-r²SCAN": 12.9, "HSEsol": 12.4}, "slopes_of_the_formation_energy": {"meV_per_%_of_biaxial_strain": {"(0 0 1)": {"HSE06": -412, "DD-r²SCAN": -419, "HSEsol": -403}}, "meV_per_%_of_strain_under_uniaxial_stress": {"[1 0 0]": {"HSE06": -162, "DD-r²SCAN": -166, "HSEsol": -158}, "[1 1 0]": {"HSE06": -165, "DD-r²SCAN": -169, "HSEsol": -160}, "[0 1 0]": {"HSE06": -163, "DD-r²SCAN": -166, "HSEsol": -157}}}}, {"charge": -1, "net_spin_μB": 1, "structure_in_HSE06": {"point_group_within_0.04_Å": "m", "in_words": "One Ga has 4 C at 1.98 to 2.00 Å, and lies on a site of Si, which in the perfect crystal has 4 neighbours at a mean 1.89 Å. One Sc has 4 C at 2.10 to 2.17 Å, 1 Ga at 2.97 Å and 2 Si at 3.01 Å, and lies 0.19 Å from a site of Si, which in the perfect crystal has 4 neighbours at a mean 1.88 Å. The host's other largest moves are C by 0.37 Å. The largest moments, in μB, are 0.44 on C and 0.13 on Sc.", "nearest_atoms_Å": ["Ga -0.75 0.43 -1.20", "Sc 0.75 -0.43 1.20", "C -2.37 -0.53 -1.81", "C -0.72 2.32 -1.81", "C -1.04 0.60 0.77", "C 0.91 -0.53 -1.74", "C 0.82 -2.46 0.68", "C 2.54 0.53 0.68", "C 0.80 -0.46 3.38", "Si 0.83 -2.31 -1.15", "Si 2.41 0.43 -1.15"]}, "Bader_charges_and_volumes_in_HSE06": "Ga +1.31 e and 9.8 Å³; Sc +1.79 e and 9.2 Å³", "elastic_dipole_eV": {"HSE06": [21.1, 21.7, 16.2, 0.7, -1.2, 0.5], "DD-r²SCAN": [21.3, 21.8, 16.2, 0.7, -1.2, 0.4], "r²SCAN": [20.2, 20.8, 15.7, 0.7, -1.2, 0.5], "HSEsol": [20.7, 21.3, 15.7, 0.7, -1.1, 0.5]}, "relaxation_volume_Å3": {"HSE06": 13.5, "DD-r²SCAN": 13.5, "r²SCAN": 13.4, "HSEsol": 13.0}, "relaxation_volume_with_the_Fermi_level_at_the_conduction_band_Å3": {"HSE06": 13.2, "DD-r²SCAN": 13.0, "r²SCAN": 13.0, "HSEsol": 12.6}, "slopes_of_the_formation_energy": {"meV_per_%_of_biaxial_strain": {"(0 0 1)": {"HSE06": -396, "DD-r²SCAN": -402, "r²SCAN": -383, "HSEsol": -387}}, "meV_per_%_of_strain_under_uniaxial_stress": {"[1 0 0], [0 1 0]": {"HSE06": -153, "DD-r²SCAN": -157, "r²SCAN": -149, "HSEsol": -149}, "[1 1 0]": {"HSE06": -163, "DD-r²SCAN": -167, "r²SCAN": -161, "HSEsol": -159}}}}, {"charge": -2, "net_spin_μB": 0, "structure_in_HSE06": {"point_group_within_0.1_Å": "m", "in_words": "One Sc has 4 C at 2.09 to 2.12 Å, and lies on a site of Si, which in the perfect crystal has 4 neighbours at a mean 1.88 Å. One Ga has 4 C at 1.96 to 2.01 Å, and lies on a site of Si, which in the perfect crystal has 4 neighbours at a mean 1.89 Å.", "nearest_atoms_Å": ["Ga 0.00 -0.88 1.29", "Sc 0.00 0.88 -1.29", "C 0.00 1.02 0.79", "C 1.63 -1.82 0.62", "C -1.63 -1.82 0.62", "C 0.00 -0.88 3.31", "C 1.75 -0.12 -1.93", "C -1.75 -0.12 -1.93", "C 0.00 2.90 -1.92"]}, "Bader_charges_and_volumes_in_HSE06": "Sc +1.79 e and 9.0 Å³; Ga +1.33 e and 9.8 Å³", "elastic_dipole_eV": {"HSE06": [21.3, 20.9, 21.8, 1.8, 0.0, 0.0], "DD-r²SCAN": [21.5, 21.1, 22.0, 1.8, 0.0, 0.0], "r²SCAN": [20.4, 19.9, 21.2, 1.8, 0.0, 0.0], "HSEsol": [20.9, 20.5, 21.5, 1.8, 0.0, 0.0]}, "relaxation_volume_Å3": {"HSE06": 14.7, "DD-r²SCAN": 14.7, "r²SCAN": 14.5, "HSEsol": 14.1}, "relaxation_volume_with_the_Fermi_level_at_the_conduction_band_Å3": {"HSE06": 14.0, "DD-r²SCAN": 13.7, "r²SCAN": 13.7, "HSEsol": 13.4}, "slopes_of_the_formation_energy": {"meV_per_%_of_biaxial_strain": {"(0 0 1)": {"HSE06": -379, "DD-r²SCAN": -386, "r²SCAN": -365, "HSEsol": -369}}, "meV_per_%_of_strain_under_uniaxial_stress": {"[1 0 0]": {"HSE06": -152, "DD-r²SCAN": -157, "r²SCAN": -149, "HSEsol": -148}, "[1 1 0], [0 1 0]": {"HSE06": -149, "DD-r²SCAN": -153, "r²SCAN": -145, "HSEsol": -144}}}}], "levels": [{"transition": "(0/-1)", "above_the_valence_band_eV": {"HSE06": 0.36, "DD-r²SCAN": 0.52, "HSEsol": 0.35}, "growth_of_its_distance_from_the_valence_band_meV_per_GPa": {"HSE06": 3, "DD-r²SCAN": 3, "HSEsol": 4}, "growth_of_its_distance_from_the_conduction_band_meV_per_GPa": {"HSE06": -1, "DD-r²SCAN": 0, "HSEsol": -1}}, {"transition": "(-1/-2)", "notes": ["These charges' lowest forms are different centres, on unlike sites, along unlike axes or with their parts exchanged. So this level and its shifts hold only if the defect can move from one to the other."], "above_the_valence_band_eV": {"HSE06": 1.24, "DD-r²SCAN": 1.42, "r²SCAN": 0.96, "HSEsol": 1.23}, "growth_of_its_distance_from_the_valence_band_meV_per_GPa": {"HSE06": 7, "DD-r²SCAN": 8, "r²SCAN": 7, "HSEsol": 7}, "growth_of_its_distance_from_the_conduction_band_meV_per_GPa": {"HSE06": -5, "DD-r²SCAN": -5, "r²SCAN": -5, "HSEsol": -5}}], "agreement_of_the_methods": "Each of the defect's volumes and slopes has 3 to 4 methods. Of the 17 that aren't close to zero, they agree on every sign, and their range is a median 5% of the largest size. They agree on the order of the charges' volumes.", "series_in_HSE06": {"hydrostatic_pressure": {"volume_change_%": [-1.5, 0.0, 1.5], "pressure_GPa": [3.6, 0.0, -3.38], "band_gap_eV": [3.154, 3.146, 3.137], "charge_0": {"change_in_formation_energy_meV": [285, 0, -280], "mean_distance_from_Ga_to_its_4_nearest_C_Å": [1.976, 1.986, 1.997], "mean_distance_from_Sc_to_its_4_nearest_C_Å": [2.125, 2.135, 2.146]}, "charge_-1": {"change_in_formation_energy_meV": [297, 0, -292], "mean_distance_from_Ga_to_its_4_nearest_C_Å": [1.976, 1.986, 1.997], "mean_distance_from_Sc_to_its_4_nearest_C_Å": [2.111, 2.122, 2.132]}, "charge_-2": {"change_in_formation_energy_meV": [323, 0, -318], "mean_distance_from_Sc_to_its_4_nearest_C_Å": [2.098, 2.109, 2.119], "mean_distance_from_Ga_to_its_4_nearest_C_Å": [1.985, 1.996, 2.006]}, "(0/-1)_above_the_valence_band_eV": [0.373, 0.361, 0.349], "(-1/-2)_between_different_centres_above_the_valence_band_eV": [1.268, 1.242, 1.217]}, "biaxial_strain_on_(0 0 1)": {"strain_%": [-2.0, -1.0, 0.0, 1.0, 2.0], "stress_GPa": [-13.71, -6.58, 0.0, 6.06, 11.62], "volume_change_per_unit_strain": 1.8, "band_gap_eV": [2.986, 3.073, 3.146, 3.145, 3.042], "rise_of_the_valence_top_beyond_its_mean_slope_meV": [14, 3, 0, 62, 158], "charge_0": {"change_in_formation_energy_meV": [803, 407, 0, -416, -838], "mean_distance_from_Ga_to_its_4_nearest_C_Å": [1.959, 1.973, 1.986, 2.0, 2.015], "mean_distance_from_Sc_to_its_4_nearest_C_Å": [2.103, 2.119, 2.135, 2.152, 2.168]}, "charge_-1": {"change_in_formation_energy_meV": [763, 389, 0, -460, -956], "mean_distance_from_Ga_to_its_4_nearest_C_Å": [1.959, 1.973, 1.986, 2.0, 2.014], "mean_distance_from_Sc_to_its_4_nearest_C_Å": [2.091, 2.106, 2.122, 2.137, 2.154]}, "charge_-2": {"change_in_formation_energy_meV": [716, 369, 0, -503, -1075], "mean_distance_from_Sc_to_its_4_nearest_C_Å": [2.081, 2.095, 2.109, 2.123, 2.138], "mean_distance_from_Ga_to_its_4_nearest_C_Å": [1.968, 1.982, 1.996, 2.01, 2.024]}, "(0/-1)_above_the_valence_band_eV": [0.321, 0.343, 0.361, 0.317, 0.243], "(-1/-2)_between_different_centres_above_the_valence_band_eV": [1.195, 1.221, 1.242, 1.198, 1.123]}, "uniaxial_stress_along_[1 0 0]_unless_another_is_named": {"strain_%": [-1.0, 0.0, 1.0], "stress_GPa": [-5.12, 0.0, 4.87], "volume_change_per_unit_strain": 0.71, "band_gap_eV": [3.04, 3.146, 3.068], "rise_of_the_valence_top_beyond_its_mean_slope_meV": [55, 0, 50], "charge_0": {"direction": ["[1 0 0]", null, "[1 1 0]"], "change_in_formation_energy_meV": [150, 0, -173], "mean_distance_from_Ga_to_its_4_nearest_C_Å": [1.981, 1.986, 1.992], "mean_distance_from_Sc_to_its_4_nearest_C_Å": [2.129, 2.135, 2.142]}, "charge_-1": {"direction": ["[1 0 0]", null, "[1 1 0]"], "change_in_formation_energy_meV": [91, 0, -217], "mean_distance_from_Ga_to_its_4_nearest_C_Å": [1.981, 1.986, 1.992], "mean_distance_from_Sc_to_its_4_nearest_C_Å": [2.115, 2.122, 2.127]}, "charge_-2": {"direction": ["[1 1 0]", null, "[1 0 0]"], "change_in_formation_energy_meV": [34, 0, -255], "mean_distance_from_Sc_to_its_4_nearest_C_Å": [2.103, 2.109, 2.115], "mean_distance_from_Ga_to_its_4_nearest_C_Å": [1.99, 1.996, 2.001]}, "(0/-1)_above_the_valence_band_eV": [0.301, 0.361, 0.317], "(-1/-2)_between_different_centres_above_the_valence_band_eV": [1.185, 1.242, 1.203]}}, "run_times": ["HSE06 relaxation and search for lower states of the perfect supercell, in the DFT code (400 atoms): 36 s on one H200.", "HSE06 relaxation and search for lower states, in the DFT code, 3 runs (400 atoms): 34 to 40 s each on one H100.", "HSE06 relaxations and searches for lower states under strain of the perfect supercell, in the DFT code, 3 runs (400 atoms): 63 to 113 s each on one H200.", "HSE06 relaxations and searches for lower states under strain of the perfect supercell, in the DFT code (400 atoms): 61 s on one H100.", "HSE06 relaxations and searches for lower states under strain, in the DFT code, 3 runs (400 atoms): 224 to 242 s each on one H100.", "DD-r²SCAN relaxation and search for lower states of the perfect supercell, in the DFT code (400 atoms): 45 s on one H100.", "DD-r²SCAN relaxation and search for lower states, in the DFT code, 3 runs (400 atoms): 47 to 57 s each on one H100.", "r²SCAN relaxation and search for lower states of the perfect supercell, in the DFT code (400 atoms): 122 s on 16 vCPUs (AMD EPYC).", "r²SCAN relaxation and search for lower states, in the DFT code, 3 runs (400 atoms): 234 to 635 s each on 16 vCPUs (AMD EPYC 9755, Intel Xeon 6975P-C).", "HSEsol relaxation and search for lower states of the perfect supercell, in the DFT code (400 atoms): 53 s on one H100.", "HSEsol relaxation and search for lower states, in the DFT code, 3 runs (400 atoms): 67 to 82 s each on one H100."]}